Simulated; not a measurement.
{"series": "Paramagnetic pairs with In on a site of Zn in wurtzite ZnO, at the charge +1", "what_changes": "its partner (a small v is a vacancy)", "about": "These values are gathered from the members' own records, and the series may have further members that aren't given here. A pair of members is compared in the methods that have both. The methods disagree on it if two put it in opposite orders, each by more than any stated margin, and it's otherwise too close to tell if one is within that margin. Signs are counted likewise. A percentage is null where the mean size is within the margin. Agreement between methods doesn't show that they're right.", "quantities": [{"quantity": "the principal hyperfine coupling of ¹⁷O, for the shell and along the axis where it's largest in HSE06, in MHz", "methods_and_checks": ["These are calculated by DFT in VASP, in HSE06, a dielectric-dependent PBE0, r²SCAN and PBEsol, all at HSE06's static structure, with no spin–orbit coupling. Even in the hybrids, a small isotropic part can be off by tens of per cent or more for that reason, as each record's tests on radicals show. Each cell has one k-point. For the same spin density a coupling goes as 1/S. Against measured couplings, HSE06's median error in size was 7% for nuclei other than transition-metal guests' own, which passed our check, and 39% for those, which missed it: d³ and d⁵ ions were too small, and the d⁷ and d⁸ ions of Co, Ni and Cu too large."], "members": [{"member": "Ag_Zn, S = 1/2", "HSE06": -106.0, "DD-PBE0": -105.0, "r²SCAN": -103.0, "PBEsol": -78.4}, {"member": "Cu_Zn, S = 1/2", "note": "the PAW file's error in its metal's a is large", "HSE06": -65.8, "DD-PBE0": -66.8, "r²SCAN": -78.3, "PBEsol": -71.6}, {"member": "N_O, S = 1/2", "HSE06": -25.9, "DD-PBE0": -25.7, "r²SCAN": -30.4, "PBEsol": -25.9}, {"member": "v_Zn, S = 1", "HSE06": -154.0, "DD-PBE0": -151.0, "r²SCAN": -121.0, "PBEsol": -65.1}], "agreement": {"margin": 1.0, "all methods": {"on_each_member's_sign": {"agree": 4, "disagree": 0}, "on_each_pair's_order": {"agree": 4, "disagree": 2}}, "DD-PBE0 against HSE06": {"on_each_member's_sign": {"agree": 4, "disagree": 0}, "on_each_pair's_order": {"agree": 6, "disagree": 0}, "mean_difference": 0.8, "mean_absolute_difference_as_percent_of_the_mean_size": 1.5, "mean_absolute_difference_in_changes_between_members_as_percent_of_their_mean_size": 3.0}, "r²SCAN against HSE06": {"on_each_member's_sign": {"agree": 4, "disagree": 0}, "on_each_pair's_order": {"agree": 6, "disagree": 0}, "mean_difference": 4.75, "mean_absolute_difference_as_percent_of_the_mean_size": 15.1, "mean_absolute_difference_in_changes_between_members_as_percent_of_their_mean_size": 33.9}, "PBEsol against HSE06": {"on_each_member's_sign": {"agree": 4, "disagree": 0}, "on_each_pair's_order": {"agree": 4, "disagree": 2}, "mean_difference": 27.7, "mean_absolute_difference_as_percent_of_the_mean_size": 34.8, "mean_absolute_difference_in_changes_between_members_as_percent_of_their_mean_size": 73.4}}}, {"quantity": "the principal hyperfine coupling of ⁶⁷Zn, for the shell and along the axis where it's largest in HSE06, in MHz", "methods_and_checks": ["These are calculated by DFT in VASP, in HSE06, a dielectric-dependent PBE0, r²SCAN and PBEsol, all at HSE06's static structure, with no spin–orbit coupling. Even in the hybrids, a small isotropic part can be off by tens of per cent or more for that reason, as each record's tests on radicals show. Each cell has one k-point. For the same spin density a coupling goes as 1/S. Against measured couplings, HSE06's median error in size was 7% for nuclei other than transition-metal guests' own, which passed our check, and 39% for those, which missed it: d³ and d⁵ ions were too small, and the d⁷ and d⁸ ions of Co, Ni and Cu too large."], "members": [{"member": "Ag_Zn, S = 1/2", "HSE06": -7.39, "DD-PBE0": -7.33, "r²SCAN": -8.31, "PBEsol": -6.06}, {"member": "Cu_Zn, S = 1/2", "note": "the PAW file's error in its metal's a is large", "HSE06": -2.07, "DD-PBE0": -2.11, "r²SCAN": -3.34, "PBEsol": -4.0}, {"member": "N_O, S = 1/2", "note": "The a of Zn is rough here, as it leaves out the core's polarisation. VASP's term for that is 16% of it in PBEsol.", "HSE06": -38.2, "DD-PBE0": -39.0, "r²SCAN": -44.5, "PBEsol": -24.4}, {"member": "v_Zn, S = 1", "HSE06": -11.7, "DD-PBE0": -11.9, "r²SCAN": -13.2, "PBEsol": -10.2}], "agreement": {"margin": 1.0, "all methods": {"on_each_member's_sign": {"agree": 4, "disagree": 0}, "on_each_pair's_order": {"agree": 6, "disagree": 0}}, "DD-PBE0 against HSE06": {"on_each_member's_sign": {"agree": 4, "disagree": 0}, "on_each_pair's_order": {"agree": 6, "disagree": 0}, "mean_difference": -0.245, "mean_absolute_difference_as_percent_of_the_mean_size": 1.9, "mean_absolute_difference_in_changes_between_members_as_percent_of_their_mean_size": 2.4}, "r²SCAN against HSE06": {"on_each_member's_sign": {"agree": 4, "disagree": 0}, "on_each_pair's_order": {"agree": 6, "disagree": 0}, "mean_difference": -2.5, "mean_absolute_difference_as_percent_of_the_mean_size": 16.8, "mean_absolute_difference_in_changes_between_members_as_percent_of_their_mean_size": 14.5}, "PBEsol against HSE06": {"on_each_member's_sign": {"agree": 4, "disagree": 0}, "on_each_pair's_order": {"agree": 6, "disagree": 0}, "mean_difference": 3.68, "mean_absolute_difference_as_percent_of_the_mean_size": 31.3, "mean_absolute_difference_in_changes_between_members_as_percent_of_their_mean_size": 42.0}}}]}